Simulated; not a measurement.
{"series": "Paramagnetic defects on a site of Al in α-Al₂O₃, at the charge -2", "what_changes": "what is there (a small v is a vacancy)", "about": "These values are gathered from the members' own records, and the series may have further members that aren't given here. A pair of members is compared in the methods that have both. The methods disagree on it if two put it in opposite orders, each by more than any stated margin, and it's otherwise too close to tell if one is within that margin. Signs are counted likewise. A percentage is null where the mean size is within the margin. Agreement between methods doesn't show that they're right.", "quantities": [{"quantity": "the principal hyperfine coupling of ²⁷Al, for the shell and along the axis where it's largest in HSE06, in MHz", "methods_and_checks": ["These are calculated by DFT in VASP, in HSE06, a dielectric-dependent PBE0, r²SCAN and PBEsol, all at HSE06's static structure, with no spin–orbit coupling. Even in the hybrids, a small isotropic part can be off by tens of per cent or more for that reason, as each record's tests on radicals show. Each cell has one k-point. For the same spin density a coupling goes as 1/S. Against measured couplings, HSE06's median error in size was 7% for nuclei other than transition-metal guests' own, which passed our check, and 39% for those, which missed it: d³ and d⁵ ions were too small, and the d⁷ and d⁸ ions of Co, Ni and Cu too large."], "members": [{"member": "Co_Al, S = 1", "HSE06": -2.21, "DD-PBE0": -2.16, "r²SCAN": -2.42, "PBEsol": -2.69}, {"member": "Cr_Al, S = 5/2", "HSE06": 3.34, "DD-PBE0": 3.23, "r²SCAN": 3.44, "PBEsol": 3.88}, {"member": "Fe_Al, S = 3/2", "HSE06": 2.02, "DD-PBE0": 1.96, "r²SCAN": 2.15, "PBEsol": 1.88}, {"member": "Ge_Al, S = 1/2", "note": "never the lowest charge", "HSE06": 50.1, "DD-PBE0": 45.0, "r²SCAN": 53.0, "PBEsol": 77.8}, {"member": "Ir_Al, S = 1", "note": "the PAW file's error in its metal's a is large; never the lowest charge", "HSE06": -3.92, "DD-PBE0": -3.95, "r²SCAN": -4.02, "PBEsol": -4.23}, {"member": "Ni_Al, S = 1/2", "note": "the PAW file's error in its metal's a is large", "HSE06": -2.71, "DD-PBE0": -2.64, "r²SCAN": -3.11, "PBEsol": -3.21}, {"member": "Os_Al, S = 1/2", "note": "the PAW file's error in its metal's a is large; never the lowest charge", "HSE06": 32.0, "DD-PBE0": 27.3, "r²SCAN": 40.5, "PBEsol": 56.7}, {"member": "Pd_Al, S = 1/2", "HSE06": -4.27, "DD-PBE0": -4.24, "r²SCAN": -4.75, "PBEsol": -4.45}, {"member": "Pt_Al, S = 1/2", "note": "the PAW file's error in its metal's a is large; never the lowest charge", "HSE06": 7.49, "DD-PBE0": 6.93, "r²SCAN": 8.45, "PBEsol": 10.2}, {"member": "Rh_Al, S = 1", "HSE06": -3.46, "DD-PBE0": -3.46, "r²SCAN": -3.61, "PBEsol": -3.85}, {"member": "Ru_Al, S = 1/2", "note": "never the lowest charge", "HSE06": 5.89, "DD-PBE0": 4.85, "r²SCAN": 8.12, "PBEsol": 16.9}, {"member": "v_Al, S = 1/2", "HSE06": -26.0, "DD-PBE0": -26.4, "r²SCAN": -23.8, "PBEsol": -19.0}], "agreement": {"margin": 1.0, "all methods": {"on_each_member's_sign": {"agree": 12, "disagree": 0}, "on_each_pair's_order": {"agree": 59, "disagree": 1, "too_close_to_tell": 6}}, "DD-PBE0 against HSE06": {"on_each_member's_sign": {"agree": 12, "disagree": 0}, "on_each_pair's_order": {"agree": 61, "disagree": 0, "too_close_to_tell": 5}, "mean_difference": -0.988, "mean_absolute_difference_as_percent_of_the_mean_size": 8.5, "mean_absolute_difference_in_changes_between_members_as_percent_of_their_mean_size": 8.5}, "r²SCAN against HSE06": {"on_each_member's_sign": {"agree": 12, "disagree": 0}, "on_each_pair's_order": {"agree": 59, "disagree": 0, "too_close_to_tell": 7}, "mean_difference": 1.31, "mean_absolute_difference_as_percent_of_the_mean_size": 12.8, "mean_absolute_difference_in_changes_between_members_as_percent_of_their_mean_size": 12.2}, "PBEsol against HSE06": {"on_each_member's_sign": {"agree": 12, "disagree": 0}, "on_each_pair's_order": {"agree": 60, "disagree": 1, "too_close_to_tell": 5}, "mean_difference": 5.97, "mean_absolute_difference_as_percent_of_the_mean_size": 52.8, "mean_absolute_difference_in_changes_between_members_as_percent_of_their_mean_size": 50.5}}}, {"quantity": "the principal hyperfine coupling of ¹⁷O, for the shell and along the axis where it's largest in HSE06, in MHz", "methods_and_checks": ["These are calculated by DFT in VASP, in HSE06, a dielectric-dependent PBE0, r²SCAN and PBEsol, all at HSE06's static structure, with no spin–orbit coupling. Even in the hybrids, a small isotropic part can be off by tens of per cent or more for that reason, as each record's tests on radicals show. Each cell has one k-point. For the same spin density a coupling goes as 1/S. Against measured couplings, HSE06's median error in size was 7% for nuclei other than transition-metal guests' own, which passed our check, and 39% for those, which missed it: d³ and d⁵ ions were too small, and the d⁷ and d⁸ ions of Co, Ni and Cu too large."], "members": [{"member": "Co_Al, S = 1", "HSE06": -24.0, "DD-PBE0": -23.5, "r²SCAN": -26.0, "PBEsol": -27.6}, {"member": "Cr_Al, S = 5/2", "HSE06": -11.3, "DD-PBE0": -11.0, "r²SCAN": -13.0, "PBEsol": -13.2}, {"member": "Fe_Al, S = 3/2", "HSE06": -15.2, "DD-PBE0": -14.9, "r²SCAN": -16.9, "PBEsol": -17.4}, {"member": "Ge_Al, S = 1/2", "note": "never the lowest charge", "HSE06": -66.8, "DD-PBE0": -66.0, "r²SCAN": -70.4, "PBEsol": -74.0}, {"member": "Ir_Al, S = 1", "note": "the PAW file's error in its metal's a is large; never the lowest charge", "HSE06": -52.2, "DD-PBE0": -51.8, "r²SCAN": -54.8, "PBEsol": -55.4}, {"member": "Ni_Al, S = 1/2", "note": "the PAW file's error in its metal's a is large", "HSE06": -34.1, "DD-PBE0": -33.1, "r²SCAN": -39.2, "PBEsol": -38.5}, {"member": "Os_Al, S = 1/2", "note": "the PAW file's error in its metal's a is large; never the lowest charge", "HSE06": -190.0, "DD-PBE0": -188.0, "r²SCAN": -201.0, "PBEsol": -192.0}, {"member": "Pd_Al, S = 1/2", "HSE06": -69.6, "DD-PBE0": -68.4, "r²SCAN": -76.2, "PBEsol": -76.0}, {"member": "Pt_Al, S = 1/2", "note": "the PAW file's error in its metal's a is large; never the lowest charge", "HSE06": -83.4, "DD-PBE0": -83.1, "r²SCAN": -94.2, "PBEsol": -81.8}, {"member": "Rh_Al, S = 1", "HSE06": -42.8, "DD-PBE0": -42.3, "r²SCAN": -45.3, "PBEsol": -46.0}, {"member": "Ru_Al, S = 1/2", "note": "never the lowest charge", "HSE06": -123.0, "DD-PBE0": -121.0, "r²SCAN": -136.0, "PBEsol": -143.0}, {"member": "v_Al, S = 1/2", "HSE06": -301.0, "DD-PBE0": -318.0, "r²SCAN": -310.0, "PBEsol": -191.0}], "agreement": {"margin": 1.0, "all methods": {"on_each_member's_sign": {"agree": 12, "disagree": 0}, "on_each_pair's_order": {"agree": 65, "disagree": 0, "too_close_to_tell": 1}}, "DD-PBE0 against HSE06": {"on_each_member's_sign": {"agree": 12, "disagree": 0}, "on_each_pair's_order": {"agree": 66, "disagree": 0}, "mean_difference": -0.642, "mean_absolute_difference_as_percent_of_the_mean_size": 2.6, "mean_absolute_difference_in_changes_between_members_as_percent_of_their_mean_size": 4.1}, "r²SCAN against HSE06": {"on_each_member's_sign": {"agree": 12, "disagree": 0}, "on_each_pair's_order": {"agree": 66, "disagree": 0}, "mean_difference": -5.8, "mean_absolute_difference_as_percent_of_the_mean_size": 6.9, "mean_absolute_difference_in_changes_between_members_as_percent_of_their_mean_size": 5.4}, "PBEsol against HSE06": {"on_each_member's_sign": {"agree": 12, "disagree": 0}, "on_each_pair's_order": {"agree": 65, "disagree": 0, "too_close_to_tell": 1}, "mean_difference": 4.79, "mean_absolute_difference_as_percent_of_the_mean_size": 16.4, "mean_absolute_difference_in_changes_between_members_as_percent_of_their_mean_size": 26.9}}}]}